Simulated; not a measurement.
{"material": "amorphous Si₅₇Ta₂₀Mg₁₅Al₈ oxynitride with 26% N", "family": "silicate, aluminate and oxynitride glasses", "design": {"Al": 8, "Mg": 15, "Sr": 0, "La": 0, "Y": 0, "Sc": 0, "Ta": 20, "Ti": 0, "nitrogen": 26}, "nominal_atomic_percent": {"Si": 21.19, "Ta": 7.43, "Mg": 5.58, "Al": 2.97, "O": 46.49, "N": 16.34}, "method": "One small cell of this glass, which a learned potential quenched from the melt. r²SCAN in the DFT code relaxed the atoms without spin, in a cell whose volume the potential had set, and HSE06 was run on the result. A gap lies between a cell's highest filled and lowest empty levels at Γ, so tail and defect states count. The formation energy is from the elements' crystals and O₂ and N₂ molecules, with no correction. The quench is many orders of magnitude faster than any real melt's, and the glass has no hydrogen or pores, so a deposited film may be denser or lighter. This composition may crystallise, unmix or lose nitrogen when it is really melted.", "check_against_measurements": "None of these values has been checked against measurements.", "atoms_in_the_cell": {"Al": 2, "Mg": 5, "N": 12, "O": 37, "Si": 16, "Ta": 6}, "shows_crystalline_order": false, "formation_energy_ev_per_atom": -2.428, "r2scan_gap_ev": 2.811, "hse06_gap_ev": 3.725, "relaxation": {"converged": true, "steps": 8, "energy_change_ev": -0.168, "largest_force_left_ev_per_angstrom": 0.018}, "structure_from_the_learned_potential": {"cubic_cell_side_angstrom": 10.133, "positions_angstrom": {"Al": [[4.197, 1.492, 4.451], [8.332, 2.242, 7.005]], "Mg": [[5.983, 10.076, 5.898], [4.472, 4.829, 1.089], [1.962, 9.388, 4.602], [9.405, 3.144, 2.559], [9.44, 2.078, 9.782]], "N": [[4.934, 8.415, 6.718], [2.21, 4.238, 7.99], [1.966, 9.276, 6.637], [4.699, 4.55, 7.386], [3.409, 8.991, 9.031], [7.51, 8.58, 6.012], [9.15, 8.053, 8.492], [6.398, 5.233, 1.835], [2.375, 1.433, 8.046], [6.985, 6.379, 7.721], [9.665, 0.528, 6.766], [0.811, 0.03, 9.217]], "O": [[7.474, 1.615, 5.469], [5.041, 9.979, 4.039], [3.835, 6.029, 9.576], [1.068, 3.234, 3.477], [7.57, 1.746, 8.564], [2.68, 5.221, 4.297], [6.784, 9.448, 2.179], [10.091, 8.495, 4.58], [7.741, 3.937, 3.935], [8.669, 0.298, 0.583], [2.874, 0.793, 0.734], [1.434, 7.905, 0.453], [0.818, 6.46, 3.018], [9.545, 8.446, 1.933], [7.356, 3.777, 6.846], [2.68, 0.966, 3.594], [4.867, 2.074, 8.736], [8.198, 5.959, 10.025], [6.157, 5.928, 5.541], [8.568, 3.584, 0.863], [2.871, 6.828, 7.355], [4.622, 1.378, 6.183], [2.852, 7.921, 3.852], [0.637, 4.257, 5.827], [7.915, 1.623, 2.861], [2.927, 2.892, 5.38], [8.474, 6.651, 3.529], [0.521, 2.134, 1.239], [6.335, 1.487, 0.717], [3.364, 3.373, 1.647], [4.39, 8.634, 1.612], [6.339, 3.904, 9.73], [9.811, 2.968, 7.923], [9.777, 5.575, 7.883], [5.809, 7.424, 3.484], [5.489, 2.52, 3.818], [3.221, 6.225, 1.889]], "Si": [[8.519, 6.436, 8.5], [1.111, 0.386, 7.475], [2.434, 6.498, 3.313], [5.411, 8.886, 2.884], [7.429, 4.684, 0.587], [2.541, 0.319, 9.377], [7.065, 2.436, 4.106], [3.35, 8.42, 7.336], [3.39, 5.456, 8.045], [6.296, 2.277, 9.422], [1.813, 3.926, 4.755], [7.422, 0.653, 1.589], [6.301, 7.479, 6.536], [0.573, 4.274, 7.481], [6.315, 4.952, 6.986], [9.791, 7.556, 3.243]], "Ta": [[6.842, 5.808, 3.576], [9.299, 8.814, 6.471], [9.877, 8.87, 0.019], [3.689, 2.681, 7.316], [3.286, 7.68, 0.417], [2.2, 2.058, 2.032]]}}, "structure_relaxed_by_dft": {"cubic_cell_side_angstrom": 10.133, "positions_angstrom": {"Al": [[4.191, 1.49, 4.443], [8.306, 2.266, 7.008]], "Mg": [[6.002, 10.088, 5.885], [4.456, 4.836, 1.097], [1.986, 9.354, 4.595], [9.416, 3.112, 2.564], [9.415, 2.126, 9.791]], "N": [[4.94, 8.43, 6.72], [2.205, 4.235, 7.957], [1.93, 9.253, 6.632], [4.692, 4.567, 7.373], [3.413, 8.974, 9.027], [7.549, 8.579, 6.037], [9.18, 8.053, 8.494], [6.389, 5.252, 1.837], [2.392, 1.43, 8.046], [6.978, 6.399, 7.739], [9.658, 0.52, 6.786], [0.87, 10.112, 9.236]], "O": [[7.46, 1.625, 5.47], [5.041, 9.975, 4.045], [3.825, 6.038, 9.577], [1.073, 3.195, 3.48], [7.577, 1.782, 8.585], [2.669, 5.195, 4.302], [6.728, 9.447, 2.132], [10.121, 8.452, 4.594], [7.74, 3.926, 3.93], [8.642, 0.308, 0.553], [2.935, 0.829, 0.734], [1.425, 7.902, 0.45], [0.837, 6.457, 2.999], [9.569, 8.458, 1.938], [7.35, 3.8, 6.843], [2.68, 0.949, 3.589], [4.876, 2.082, 8.717], [8.214, 5.944, 10.034], [6.158, 5.954, 5.543], [8.545, 3.579, 0.894], [2.854, 6.836, 7.345], [4.638, 1.387, 6.171], [2.871, 7.87, 3.912], [0.612, 4.241, 5.813], [7.904, 1.602, 2.855], [2.917, 2.88, 5.386], [8.497, 6.621, 3.51], [0.532, 2.123, 1.222], [6.322, 1.512, 0.724], [3.343, 3.38, 1.67], [4.31, 8.663, 1.645], [6.327, 3.926, 9.739], [9.804, 2.967, 7.924], [9.751, 5.568, 7.862], [5.827, 7.445, 3.484], [5.487, 2.512, 3.816], [3.24, 6.216, 1.904]], "Si": [[8.514, 6.438, 8.51], [1.131, 0.373, 7.485], [2.453, 6.476, 3.321], [5.377, 8.888, 2.88], [7.421, 4.688, 0.6], [2.603, 0.338, 9.386], [7.064, 2.433, 4.096], [3.343, 8.413, 7.325], [3.375, 5.463, 8.022], [6.295, 2.296, 9.434], [1.798, 3.909, 4.754], [7.402, 0.651, 1.574], [6.303, 7.494, 6.549], [0.562, 4.274, 7.465], [6.309, 4.973, 6.986], [9.815, 7.551, 3.236]], "Ta": [[6.85, 5.822, 3.567], [9.336, 8.81, 6.464], [9.868, 8.888, 0.014], [3.715, 2.696, 7.291], [3.265, 7.67, 0.413], [2.196, 2.053, 2.04]]}}, "run_times": ["a learned potential's quench at 7 K/ps in LAMMPS, 4 melts to a run, 4 runs (399 to 401 atoms): 3,219 to 3,299 s each on 4 vCPUs (Intel Xeon).", "a learned potential's quench of 6 small cells in LAMMPS (81 atoms): 218 s on 4 vCPUs (AMD EPYC).", "r²SCAN relaxation, 6 runs (78 to 83 atoms): 53 to 82 s each on 16 vCPUs (Intel Xeon).", "r²SCAN single point, 6 runs (78 to 83 atoms): 8 to 13 s each on 16 vCPUs (Intel Xeon).", "HSE06 single point, 6 runs (78 to 83 atoms): 18 to 49 s each on 16 vCPUs (Intel Xeon)."]}